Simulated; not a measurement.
{"formula": "Gd3BiO7", "space_group": "P-1", "property": "magnetic ground state among collinear orders", "method": {"name": "r²SCAN", "program": "dft", "known_error": "On compounds whose moments are Gd's in our tests, it told rightly whether a magnet has a net moment or is an antiferromagnet in 74 of 88, and gave a net moment to 14 of the 68 antiferromagnets."}, "notes": ["The moments are spins alone, and a site's is that within a sphere whose radius is about 0.4 of its atom's shortest bond.", "A label such as Gd1 counts that element's sites, in the structure's order.", "The values with spin–orbit coupling rest on a further run, with no atom moved and the spins started along c. All the others leave it out.", "The gap in r²SCAN is typically 20 to 30% too narrow, by our tests."], "caution": "Some of these results are doubtful; see the notes after them.", "values": {"magnetic_order": "antiferromagnetic", "kind_of_order_is_decided_in_this_method": false, "net_moment_μB_per_formula_unit": 0.0, "site_moments_μB": {"Gd1": [6.84, -6.84], "Gd2": [6.87, -6.87], "Gd3": [6.83, -6.83]}, "with_spin_orbit": {"sizes_of_spin_moments_μB": {"Gd": 6.82}}, "without_it_on_the_same_k_points": {"sizes_of_spin_moments_μB": {"Gd": 6.85}}, "list_of_orders": [{"order": "spins opposed in all of the Gd2–Gd3 pairs at 3.61 Å, all of the Gd1–Gd1 pairs at 3.68 Å, half of the Gd1–Gd3 pairs at 3.68 Å and all of the Gd1–Gd1 pairs at 3.88 Å", "energy_meV_per_magnetic_atom": -3.2}, {"order": "spins opposed in all of the Gd2–Gd3 pairs at 3.61 Å, none of the Gd1–Gd1 pairs at 3.68 Å, all of the Gd1–Gd3 pairs at 3.68 Å and none of the Gd1–Gd1 pairs at 3.88 Å", "energy_meV_per_magnetic_atom": -3.1}, {"order": "spins opposed in all of the Gd2–Gd3 pairs at 3.61 Å, all of the Gd1–Gd1 pairs at 3.68 Å, none of the Gd1–Gd3 pairs at 3.68 Å and all of the Gd1–Gd1 pairs at 3.88 Å", "energy_meV_per_magnetic_atom": -3.1}, {"order": "the ground state's order (spins opposed in none of the Gd2–Gd3 pairs at 3.61 Å, all of the Gd1–Gd1 pairs at 3.68 Å, all of the Gd1–Gd3 pairs at 3.68 Å and all of the Gd1–Gd1 pairs at 3.88 Å)", "energy_meV_per_magnetic_atom": -3.1}, {"order": "parallel spins", "energy_meV_per_magnetic_atom": 0}]}, "structure": {"cell": {"a": 6.574, "b": 6.569, "c": 7.738, "alpha": 73.08, "beta": 89.76, "gamma": 81.45}, "sites": [["Gd", "2i", 0.2626, 0.479, 0.3856], ["Gd", "2i", 0.2689, 0.4638, 0.8824], ["Gd", "2i", 0.4617, 0.9953, 0.252], ["Bi", "1a", 0, 0, 0], ["Bi", "1b", 0, 0, 0.5], ["O", "2i", 0.0691, 0.6571, 0.6189], ["O", "2i", 0.0745, 0.6729, 0.039], ["O", "2i", 0.1161, 0.9063, 0.2742], ["O", "2i", 0.294, 0.0714, 0.514], ["O", "2i", 0.2974, 0.0744, 0.9521], ["O", "2i", 0.4427, 0.354, 0.1672], ["O", "2i", 0.4532, 0.3631, 0.6545]], "relaxed_in": "r²SCAN", "starting_structure": "a guess, made by putting other elements into another crystal's structure, and relaxing or resizing it with learned potentials"}, "ground_state": {"method": "r²SCAN", "program": "dft", "energy_above_hull_meV_per_atom": 0}, "notes_on_the_results": {"notes": ["By their coarse meshes of k-points, the list's energies can be several meV off.", "An estimate puts this formula's other structure higher. It rests on a stored DFT result in the DFT code's r²SCAN+rVV10, shifted by a fit to the scale of the DFT code's r²SCAN. Only the shift depends on a structure that a learned potential relaxed.", "The magnetic order is undecided, since the lowest states are too close to rank with confidence. One of them has a net moment of 7.0 μB per formula unit, and the values are for another. Spins are parallel out to 3.61 Å, and opposed in all of the Gd1–Gd1 pairs at 3.68 Å and in all of the Gd2–Gd3 pairs at 3.68 Å. The spins form alternating (001) layers, 1.0 to 1.7 Å apart.", "This is the lowest state found from 42 collinear starts. The list's distances and energies, per Gd, are from rougher runs with fewer k-points, on the structure relaxed from parallel spins. With the full k-points, and relaxed only where that promised a gain, this state lies 3.0 meV per Gd below parallel spins. The order that is lowest in the list has no final run to set against this one, so the pattern of the opposed spins is in doubt. The list leaves out further states, from −3.1 up."]}}